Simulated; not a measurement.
{"property": "how strain changes a point defect's energies", "host": "diamond", "formula": "C", "defect": "Mg on a site of C paired with Si on a site of C", "symbol": "Mg_C–Si_C", "method": "Plane-wave PAW DFT, in a supercell of 256 sites with one k-point away from Γ, Gaussian smearing of 0.01 eV and no symmetry, at 0 K and without vibrations, dispersion or spin–orbit coupling. Each charge starts from its own lowest site, structure and spin, which a search of many sites, rebonded shapes and random moves had found in r²SCAN and HSE06, without strain and with an older build. Other low shapes or spins were tried again here, and any that came lower was taken. HSE06 relaxed the atoms to 0.005 eV/Å without strain, and to 0.01 at each strain of the series. DD-r²SCAN and r²SCAN each moved the atoms again, without strain. Each method has its own lattice and elastic constants, and its cutoff's middle is 390 eV in HSE06, 450 eV in DD-r²SCAN and 450 eV in r²SCAN. DD-r²SCAN is a dielectric-dependent global hybrid on r²SCAN, whose 17.3% of exact exchange is the inverse of r²SCAN's optical permittivity. G₀W₀ gives only the slope of the host's gap, on r²SCAN's orbitals and lattice and among 6×6×6 k-points. Each relaxed cell was searched for lower electronic states, with an open shell's net spin held. A strained one starts from the unstrained structure and magnetic order, so another form may come lower under strain. Dipoles come from the stress less the perfect supercell's, averaged over the defect's own symmetry. Charged formation energies have Kumagai and Oba's correction, with r²SCAN's static permittivity and its slope in the strain. Their dipoles take the band edge's own slope, in place of the program's estimated offset.", "known_error": "Against measurements, and as a share of their mean size, HSE06 missed the volumes of 12 dopants in Si, Ge, GaAs and diamond by 20% on average, the pressure shifts of 16 levels in Si, Ge, GaAs and InP by 19%, and the traceless dipoles of 6 defects in Si and diamond by 26%, with every clear sign right. Most of those levels' shifts are largely the band's own. No other host was checked, and so no oxide or nitride.", "definitions": "Strain and stress are positive in tension. The conventional cell's a lies along x and its b in the plane of x and y, and tensors are listed as xx, yy, zz, yz, xz and xy. The elastic dipole is minus the formation energy's slope in the strain, with the atoms' chemical potentials fixed. The relaxation volume is that energy's slope in the pressure, where 1 Å³ is 6.24 meV/GPa. It's the crystal's change of volume at a fixed number of sites. An atom's listed neighbours are only its nearest, and may leave out bonds that are over about a tenth longer. A charged defect's values depend on where its electrons go, and have the Fermi level tied to the valence band's top unless they name the conduction band. Where a strain splits either edge, dipoles and slopes take its mean, while the series takes the highest valence state and the lowest conduction one. Under biaxial strain the crystal is a film on the named plane with a free face, and under uniaxial stress a bar along the named direction with free sides, both by linear elasticity. Slopes are for the printed orientation under each equivalent plane or direction. The series takes at each sign the one that lowers the energy most, as if the defect could turn. Each charge is oriented and turned by itself, so the difference of two charges' printed slopes needn't be a level's.", "notes": ["By the search it can also take the charge -2, at which it wasn't strained."], "host_crystal": {"space_group": "Fd-3m", "a_b_c_Å": {"HSE06": [3.545, 3.545, 3.545], "DD-r²SCAN": [3.546, 3.546, 3.546], "r²SCAN": [3.56, 3.56, 3.56]}, "volume_per_atom_Å3": {"HSE06": 5.57, "DD-r²SCAN": 5.57, "r²SCAN": 5.64}, "bulk_modulus_GPa": {"HSE06": 471, "DD-r²SCAN": 471, "r²SCAN": 451}, "elastic_constants_in_HSE06_GPa": {"C11": 1138, "C12": 137, "C44": 609}, "band_gap_eV": {"HSE06": 5.33, "DD-r²SCAN": 5.62, "r²SCAN": 4.36}, "gap_under_pressure_meV_per_GPa": {"HSE06": 5.3, "DD-r²SCAN": 5.4, "r²SCAN": 5.1, "G₀W₀": 6.2}, "dipole_to_add_per_unit_charge_for_the_conduction_band_in_HSE06_eV": [2.5, 2.5, 2.5, 0.0, 0.0, 0.0]}, "states": [{"charge": 1, "net_spin_μB": 1, "structure_in_HSE06": {"point_group_within_0.04_Å": "m", "in_words": "One Si has 3 C at 1.79 to 1.81 Å and 1 Mg at 2.24 Å, and lies 0.37 Å from a site of C, which in the perfect crystal has 4 neighbours at a mean 1.53 Å. One Mg lies between the sites, with 6 C at 1.82 to 1.85 Å, 3 C at 2.11 to 2.12 Å and 1 Si at 2.24 Å. A site of C, which in the perfect crystal has 4 neighbours at a mean 1.53 Å, is empty, with 1 Si at 1.17 Å and 3 C at 1.73 to 1.84 Å from its middle. The host's other largest moves are C by 0.33 Å. The largest moments, in μB, are 0.31 on C.", "nearest_atoms_Å": ["Si -0.63 0.67 -0.67", "Mg 0.61 -0.65 0.65", "C 0.92 -0.96 -1.12", "C 0.92 1.12 0.96", "C 0.14 1.81 -1.81", "C -1.79 -0.14 -1.79", "C -1.79 1.79 0.14", "C -1.15 -1.03 1.03", "C 1.83 -1.85 -0.06", "C -0.07 -1.87 1.87", "C 1.83 0.06 1.85", "C 0.89 -2.73 0.90", "C 0.89 -0.90 2.73", "C 2.70 -0.90 0.90"]}, "Bader_charges_and_volumes_in_HSE06": "Si +2.65 e and 4.3 Å³; Mg +1.63 e and 3.2 Å³", "elastic_dipole_eV": {"HSE06": [40.5, 48.8, 48.8, 14.1, -16.1, 16.1], "DD-r²SCAN": [40.5, 49.4, 49.4, 14.0, -16.4, 16.4], "r²SCAN": [40.7, 47.1, 47.1, 15.4, -15.2, 15.2]}, "relaxation_volume_Å3": {"HSE06": 15.7, "DD-r²SCAN": 15.8, "r²SCAN": 16.0}, "relaxation_volume_with_the_Fermi_level_at_the_conduction_band_Å3": {"HSE06": 16.5, "DD-r²SCAN": 16.7, "r²SCAN": 16.8}, "slopes_of_the_formation_energy": {"meV_per_%_of_biaxial_strain": {"(0 0 1), (0 1 0)": {"HSE06": -775, "DD-r²SCAN": -790, "r²SCAN": -777}, "(1 0 0)": {"HSE06": -878, "DD-r²SCAN": -898, "r²SCAN": -854}}, "meV_per_%_of_strain_under_uniaxial_stress": {"[1 1 0], [1 0 -1]": {"HSE06": -547, "DD-r²SCAN": -556, "r²SCAN": -537}, "[1 -1 0], [1 0 1]": {"HSE06": -221, "DD-r²SCAN": -226, "r²SCAN": -229}, "[0 1 1]": {"HSE06": -577, "DD-r²SCAN": -586, "r²SCAN": -577}, "[0 1 -1]": {"HSE06": -292, "DD-r²SCAN": -303, "r²SCAN": -266}}}}, {"charge": 0, "net_spin_μB": 0, "structure_in_HSE06": {"point_group_within_0.04_Å": "3m", "in_words": "One Si has 3 C at 1.82 Å and 1 Mg at 2.19 Å, and lies 0.44 Å from a site of C, which in the perfect crystal has 4 neighbours at a mean 1.53 Å. One Mg lies between the sites, with 6 C at 1.81 to 1.84 Å, 3 C at 2.10 Å and 1 Si at 2.19 Å. A site of C, which in the perfect crystal has 4 neighbours at a mean 1.53 Å, is empty, with 1 Si at 1.10 Å and 3 C at 1.73 Å from its middle.", "nearest_atoms_Å": ["Si -0.63 0.63 -0.63", "Mg 0.63 -0.63 0.63", "C 0.92 -0.92 -1.14", "C -1.14 -0.92 0.92", "C 0.92 1.14 0.92", "C 0.12 1.80 -1.80", "C -1.80 -0.12 -1.80", "C -1.80 1.80 0.12", "C 1.83 -1.83 -0.09", "C -0.09 -1.83 1.83", "C 1.83 0.09 1.83", "C 0.88 -2.70 0.88", "C 2.70 -0.88 0.88", "C 0.88 -0.88 2.70"]}, "Bader_charges_and_volumes_in_HSE06": "Si +2.80 e and 3.7 Å³; Mg +1.63 e and 3.1 Å³", "elastic_dipole_eV": {"HSE06": [44.1, 44.1, 44.1, 16.7, -16.7, 16.7], "DD-r²SCAN": [44.3, 44.3, 44.3, 16.9, -16.9, 16.9], "r²SCAN": [43.6, 43.6, 43.6, 16.3, -16.3, 16.3]}, "relaxation_volume_Å3": {"HSE06": 15.0, "DD-r²SCAN": 15.1, "r²SCAN": 15.5}, "slopes_of_the_formation_energy": {"meV_per_%_of_biaxial_strain": {"(0 0 1), (0 1 0), (1 0 0)": {"HSE06": -775, "DD-r²SCAN": -788, "r²SCAN": -779}}, "meV_per_%_of_strain_under_uniaxial_stress": {"[1 1 0], [1 0 -1], [0 1 1]": {"HSE06": -552, "DD-r²SCAN": -561, "r²SCAN": -549}, "[1 -1 0], [1 0 1], [0 1 -1]": {"HSE06": -215, "DD-r²SCAN": -220, "r²SCAN": -219}}}}, {"charge": -1, "net_spin_μB": 1, "structure_in_HSE06": {"point_group_within_0.04_Å": "m", "in_words": "One Si has 4 C at 1.82 to 1.93 Å and 1 Mg at 2.21 Å, and lies 0.43 Å from a site of C, which in the perfect crystal has 4 neighbours at a mean 1.53 Å. One Mg lies between the sites, with 6 C at 1.79 to 1.90 Å, 3 C at 2.08 to 2.21 Å and 1 Si at 2.21 Å. A site of C, which in the perfect crystal has 4 neighbours at a mean 1.53 Å, is empty, with 1 Si at 1.12 Å and 3 C at 1.61 to 1.70 Å from its middle. The host's other largest moves are C by 0.51 Å. The largest moments, in μB, are 0.35 on C and 0.23 on C.", "nearest_atoms_Å": ["Si -0.65 0.63 -0.65", "Mg 0.67 -0.56 0.67", "C 0.65 1.23 0.65", "C 0.89 -0.99 -1.12", "C -1.12 -0.99 0.89", "C 1.93 -0.17 1.93", "C 0.08 1.77 -1.87", "C -1.87 1.77 0.08", "C -1.82 -0.17 -1.82", "C 1.79 -1.89 -0.09", "C -0.09 -1.89 1.79", "C 2.70 -0.98 0.89", "C 0.89 -0.98 2.70", "C 0.85 -2.76 0.85"]}, "Bader_charges_and_volumes_in_HSE06": "Si +2.89 e and 3.4 Å³; Mg +1.63 e and 3.2 Å³", "elastic_dipole_eV": {"HSE06": [46.2, 53.4, 46.2, 3.3, -10.9, 3.3], "DD-r²SCAN": [46.4, 53.7, 46.4, 3.4, -10.9, 3.4], "r²SCAN": [45.3, 52.7, 45.3, 3.2, -10.6, 3.2]}, "relaxation_volume_Å3": {"HSE06": 16.5, "DD-r²SCAN": 16.6, "r²SCAN": 17.0}, "relaxation_volume_with_the_Fermi_level_at_the_conduction_band_Å3": {"HSE06": 15.7, "DD-r²SCAN": 15.7, "r²SCAN": 16.2}, "slopes_of_the_formation_energy": {"meV_per_%_of_biaxial_strain": {"(0 0 1), (1 0 0)": {"HSE06": -885, "DD-r²SCAN": -898, "r²SCAN": -882}, "(0 1 0)": {"HSE06": -795, "DD-r²SCAN": -809, "r²SCAN": -793}}, "meV_per_%_of_strain_under_uniaxial_stress": {"[1 1 0], [0 1 1]": {"HSE06": -471, "DD-r²SCAN": -478, "r²SCAN": -467}, "[1 -1 0], [0 1 -1]": {"HSE06": -405, "DD-r²SCAN": -410, "r²SCAN": -403}, "[1 0 -1]": {"HSE06": -503, "DD-r²SCAN": -510, "r²SCAN": -499}, "[1 0 1]": {"HSE06": -284, "DD-r²SCAN": -290, "r²SCAN": -284}}}}], "levels": [{"transition": "(+1/0)", "notes": ["In r²SCAN it lies outside the gap."], "above_the_valence_band_eV": {"HSE06": 0.13, "DD-r²SCAN": 0.25, "r²SCAN": -0.15}, "growth_of_its_distance_from_the_valence_band_meV_per_GPa": {"HSE06": -4, "DD-r²SCAN": -5, "r²SCAN": -3}, "growth_of_its_distance_from_the_conduction_band_meV_per_GPa": {"HSE06": 9, "DD-r²SCAN": 10, "r²SCAN": 8}}, {"transition": "(0/-1)", "above_the_valence_band_eV": {"HSE06": 4.31, "DD-r²SCAN": 4.32, "r²SCAN": 3.6}, "growth_of_its_distance_from_the_valence_band_meV_per_GPa": {"HSE06": 10, "DD-r²SCAN": 10, "r²SCAN": 9}, "growth_of_its_distance_from_the_conduction_band_meV_per_GPa": {"HSE06": -4, "DD-r²SCAN": -4, "r²SCAN": -4}}], "agreement_of_the_methods": "Each of the defect's volumes and slopes has 3 methods. Of the 24 that aren't close to zero, they agree on every sign, and their range is a median 2% of the largest size. They agree on the order of the charges' volumes.", "series_in_HSE06": {"hydrostatic_pressure": {"volume_change_%": [-1.5, 0.0, 1.5], "pressure_GPa": [7.27, 0.0, -6.85], "band_gap_eV": [5.365, 5.327, 5.29], "charge_+1": {"change_in_formation_energy_meV": [693, 0, -684], "the_same_at_the_conduction_band_meV": [731, 0, -720], "mean_distance_from_Si_to_its_3_nearest_C_Å": [1.798, 1.802, 1.807], "mean_distance_from_Mg_to_its_6_nearest_C_Å": [1.828, 1.84, 1.851]}, "charge_0": {"change_in_formation_energy_meV": [667, 0, -655], "mean_distance_from_Si_to_its_3_nearest_C_Å": [1.814, 1.821, 1.827], "mean_distance_from_Mg_to_its_6_nearest_C_Å": [1.818, 1.828, 1.838]}, "charge_-1": {"change_in_formation_energy_meV": [736, 0, -724], "mean_distance_from_Si_to_its_4_nearest_C_Å": [1.846, 1.854, 1.861], "mean_distance_from_Mg_to_its_6_nearest_C_Å": [1.843, 1.853, 1.864]}, "(+1/0)_above_the_valence_band_eV": [0.104, 0.131, 0.159], "(0/-1)_above_the_valence_band_eV": [4.377, 4.308, 4.239]}, "biaxial_strain_on_(0 0 1)_unless_another_is_named": {"strain_%": [-2.0, -1.0, 0.0, 1.0, 2.0], "stress_GPa": [-26.75, -12.89, 0.0, 11.97, 23.08], "volume_change_per_unit_strain": 1.76, "band_gap_eV": [5.068, 5.2, 5.327, 4.951, 4.59], "rise_of_the_valence_top_beyond_its_mean_slope_meV": [146, 69, 0, 130, 254], "what_spin–orbit_coupling_would_add_to_that_rise_meV": [0, 0, 0, -5, -5], "charge_+1": {"plane": ["(0 0 1)", "(0 0 1)", null, "(1 0 0)", "(1 0 0)"], "change_in_formation_energy_meV": [1663, 836, 0, -748, -1502], "the_same_at_the_conduction_band_meV": [1404, 709, 0, -1124, -2239], "mean_distance_from_Si_to_its_3_nearest_C_Å": [1.791, 1.796, 1.802, 1.805, 1.809], "mean_distance_from_Mg_to_its_6_nearest_C_Å": [1.814, 1.827, 1.84, 1.854, 1.868]}, "charge_0": {"change_in_formation_energy_meV": [1566, 779, 0, -772, -1538], "mean_distance_from_Si_to_its_3_nearest_C_Å": [1.804, 1.813, 1.821, 1.828, 1.835], "mean_distance_from_Mg_to_its_6_nearest_C_Å": [1.805, 1.816, 1.828, 1.84, 1.852]}, "charge_-1": {"plane": ["(0 1 0)", "(0 1 0)", null, "(0 0 1)", "(0 0 1)"], "change_in_formation_energy_meV": [1467, 732, 0, -1014, -2021], "mean_distance_from_Si_to_its_4_nearest_C_Å": [1.832, 1.843, 1.854, 1.861, 1.869], "mean_distance_from_Mg_to_its_6_nearest_C_Å": [1.832, 1.843, 1.853, 1.866, 1.88]}, "(+1/0)_above_the_valence_band_eV": [0.034, 0.074, 0.131, 0.107, 0.096], "(0/-1)_above_the_valence_band_eV": [4.21, 4.261, 4.308, 4.066, 3.825]}, "uniaxial_stress_along_[1 1 0]_unless_another_is_named": {"strain_%": [-1.0, 0.0, 1.0], "stress_GPa": [-12.67, 0.0, 11.93], "volume_change_per_unit_strain": 0.87, "band_gap_eV": [5.246, 5.327, 5.129], "rise_of_the_valence_top_beyond_its_mean_slope_meV": [52, 0, 63], "what_spin–orbit_coupling_would_add_to_that_rise_meV": [-4, 0, -4], "charge_+1": {"direction": ["[1 -1 0]", null, "[0 1 1]"], "change_in_formation_energy_meV": [264, 0, -514], "the_same_at_the_conduction_band_meV": [183, 0, -712], "mean_distance_from_Si_to_its_3_nearest_C_Å": [1.798, 1.802, 1.806], "mean_distance_from_Mg_to_its_6_nearest_C_Å": [1.835, 1.84, 1.846]}, "charge_0": {"direction": ["[1 -1 0]", null, "[1 1 0]"], "change_in_formation_energy_meV": [207, 0, -553], "mean_distance_from_Si_to_its_3_nearest_C_Å": [1.817, 1.821, 1.825], "mean_distance_from_Mg_to_its_6_nearest_C_Å": [1.823, 1.828, 1.835]}, "charge_-1": {"direction": ["[1 0 1]", null, "[1 0 -1]"], "change_in_formation_energy_meV": [229, 0, -569], "mean_distance_from_Si_to_its_4_nearest_C_Å": [1.845, 1.854, 1.856], "mean_distance_from_Mg_to_its_6_nearest_C_Å": [1.848, 1.853, 1.859]}, "(+1/0)_above_the_valence_band_eV": [0.074, 0.131, 0.092], "(0/-1)_above_the_valence_band_eV": [4.33, 4.308, 4.292]}}, "run_times": ["HSE06 relaxation and search for lower states of the perfect supercell, in the DFT code (256 atoms): 571 s on 8 vCPUs (AMD EPYC).", "HSE06 relaxation and search for lower states, in the DFT code, 3 runs (256 atoms): 24 to 36 s each on one H100.", "HSE06 relaxations and searches for lower states under strain of the perfect supercell, in the DFT code, 5 runs (256 atoms): 35 to 60 s each on one H200.", "HSE06 relaxations and searches for lower states under strain of the perfect supercell, in the DFT code, 4 runs (256 atoms): 32 to 60 s each on one H100.", "HSE06 relaxations and searches for lower states under strain, in the DFT code, 3 runs (256 atoms): 167 to 181 s each on one H100.", "r²SCAN relaxation and search for lower states of the perfect supercell, in the DFT code (256 atoms): 114 s on 8 vCPUs (AMD EPYC).", "r²SCAN relaxation, in the DFT code, 4 runs (256 atoms): 38 to 259 s each on 8 vCPUs (AMD EPYC 9755, Intel Xeon).", "DD-r²SCAN relaxation and search for lower states of the perfect supercell, in the DFT code (256 atoms): 37 s on one H200.", "DD-r²SCAN relaxation and search for lower states, in the DFT code, 3 runs (256 atoms): 32 to 38 s each on one H100.", "r²SCAN relaxation and search for lower states, in the DFT code, 3 runs (256 atoms): 123 to 257 s each on 8 vCPUs (AMD EPYC 9755)."]}